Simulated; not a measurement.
{"formula": "Y2MoC2", "space_group": "P4_2/mnm", "property": "plasma frequency and Fermi velocity", "method": {"name": "r²SCAN", "program": "The DFT code and BoltzTraP2 26.3.1", "known_error": "In our tests on 28 metals, its plasma frequencies missed the measured ones by 13% in the median and were mostly too high, most of all in the magnets Fe and FeSn, at 1.7 and 2.6 times the measured."}, "notes": ["BoltzTraP2 interpolated the bands from 440 irreducible k-points. The sums over the Fermi surface are at 300 K, without spin–orbit coupling. The plasma frequency is Drude's, unscreened. All electrons are taken to have one mean free path λ, which isn't calculated. Correlations that make electrons heavier are left out."], "values": {"plasma_frequency_eV": 2.12, "rms_fermi_velocity_1e5_m_per_s": 2.66, "resistivity_times_mean_free_path_1e-16_ohm_m2": 30.8, "lowest_plasma_frequency_eV": 1.93, "highest_plasma_frequency_eV": 2.21, "resistivity_times_mean_free_path_along_best_axis_1e-16_ohm_m2": 29.6, "resistivity_times_mean_free_path_along_worst_axis_1e-16_ohm_m2": 33.8}, "structure": {"cell": {"a": 5.736, "c": 9.888}, "sites": [["Y", "8j", 0.2008, 0.2008, 0.3433], ["Mo", "4f", 0.1759, 0.1759, 0], ["C", "4c", 0, 0.5, 0], ["C", "4e", 0, 0, 0.1547]], "relaxed_in": "r²SCAN", "starting_structure": "a guess, made by putting other elements into another crystal's structure, and relaxing or resizing it with learned potentials"}, "ground_state": {"method": "r²SCAN", "program": "dft", "energy_above_hull_meV_per_atom": 6, "magnetic_order": "none"}, "notes_on_the_results": {"notes": ["The plasma frequency is 2.21 eV in the ab plane and 1.93 along c, with a root mean square of 2.12. On their own k-mesh, these sums have 0.40 states per eV and atom at the Fermi level.", "The resistivity times λ is 29.6 × 10⁻¹⁶ Ω m² in the ab plane and 33.8 along c, with a harmonic mean of 30.8."]}, "run_times": {"this_property": ["r²SCAN single point with band energies, 7 runs (20 atoms, 150 k-points): from 9 s (bands at 32 k-points) to 28 s (bands at 440 k-points) on 16 vCPUs (AMD EPYC), summing to 2.5 min.", "BoltzTraP2, band interpolation and Boltzmann transport, 4 runs (20 atoms, 7 bands): from 3 s (32 irreducible k-points) to 4 s (440 irreducible k-points) on 4 vCPUs (AMD EPYC), summing to 14 s.", "Together these used 42 vCPU-minutes."]}}